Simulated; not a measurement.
{"material": "F-43m BP(110) on P4₂/mnm SnO₂(110)", "family": "junctions of semiconductors and insulators", "design": {"substrate": "SnO2", "film": "BP", "fit": 1}, "method": "One abrupt interface between two stoichiometric slabs in vacuum, at 0 K, with the film strained to the substrate. Indices are on the axes of each space group's standard setting. Each crystal was relaxed beforehand in r²SCAN+rVV10 in VASP. The learned potential PET-MAD ranked its faces and endings, and with D3 chose the arrangement, and but for magnetic metals and some other magnets set the film's thinning and inner displacements and each slab's far face, which DFT holds as they are. r²SCAN+rVV10 in our DFT code (PAW, 480 eV, dipole correction) relaxed up to 6 Å on each side of the interface, and the same atoms of each slab alone, for up to three pairs of endings. The values are those of the pair with the highest work of separation less the cost of its two cuts, which is the potential's less what the bare slabs gain in DFT. Band edges are those of the unstrained bulk crystals in HSE06, plus any spin–orbit shift from r²SCAN in VASP, lined up by the atoms' potentials in each slab's middle, and followed to the interface along any field there.", "check_against_measurements": {"summary": "The valence offsets were compared with published measurements on 103 pairs, whatever face was measured, and the conduction offsets on 40, many of them derived from measured gaps. They were 0.91 and 0.93 eV off (root mean square). Half of the valence offsets were within 0.38 eV, but 19 missed by over 1 eV, and the worst by 3.9 eV. Sorted afterwards, those with a face that is said to be made neutral by a partly filled plane, or with a warning of a field, did no better than predicting no change, and those with a gap of over 6 eV were about 1.2 eV off. The work and the dipole are unchecked. About a fifth of the library was added after this comparison: most of its magnets, ordered alloys and semimetals, every crystal of over 24 atoms, and those with Pr, Nd or a noble gas.", "properties": {"valence offset": {"bar": "missed, with a mean error in a change of 0.92 eV, against a bar of 0.35 and 1.76 for predicting no change", "least_change_taken_as_resolved": "0.95 eV"}, "conduction offset": {"bar": "missed, with a mean error in a change of 0.70 eV, against a bar of 0.35 and 1.42 for predicting no change", "least_change_taken_as_resolved": "0.95 eV"}}}, "known_limit": "Our DFT code often warns that a k-mesh, which is shifted off Γ, lacks the crystal's symmetry. For 107 bulk crystals with that warning, the HSE06 gaps were within 0.1 eV of VASP's. Its effect on the slabs is untested.", "warnings": ["Nothing tests how far the two crystals would react in time, or whether this interface could be grown. Other faces, endings or oxygen contents can give very different values."], "caution": "Some of these results are doubtful; see the notes after them.", "substrate": {"formula": "SnO2", "space_group": "P4_2/mnm", "lattice_lengths_A": [4.752, 4.752, 3.205], "face": "(110)", "cells_in_the_ending": 1, "outer_planes_before_relaxing": "O, Sn₂O₂ at 1.3 Å, O at 2.6 Å", "on_the_relaxed_bare_face": "each element's outermost atom lies at a depth of 0.0 Å for O and 1.2 Å for Sn", "hse06_gap_eV": 2.85, "r2scan_rvv10_gap_without_spin_orbit_coupling_eV": 1.75, "spin_orbit_coupling_included": true, "bare_ionisation_energy_eV": 9.12, "bare_electron_affinity_eV": 6.27}, "film": {"formula": "BP", "space_group": "F-43m", "lattice_lengths_A": [4.527, 4.527, 4.527], "face": "(110)", "cells_in_the_ending": 1, "outer_planes_before_relaxing": "BP, BP at 1.6 Å", "on_the_relaxed_bare_face": "each element's outermost atom lies at a depth of 0.0 Å for P and 0.5 Å for B", "note": "The lattice lengths are the unstrained crystal's, and the bare levels the strained film's.", "hse06_gap_eV": 1.95, "r2scan_rvv10_gap_without_spin_orbit_coupling_eV": 1.38, "spin_orbit_coupling_included": false, "bare_ionisation_energy_eV": 6.05, "bare_electron_affinity_eV": 4.1}, "fit": "3 cells of BP(110) on 2 of SnO₂(110), with [1-10] along [001], in 43.1 Å² and 156 atoms; the film is strained by +0.1% and −1.0% in the plane and +0.4% along its normal", "values": {"valence_offset_eV": 2.42, "conduction_offset_eV": 1.52, "work_of_separation_J_per_m2": 1.72, "shortest_distance_across_A": 1.39, "interface_dipole_eV": -0.65, "alignment": "staggered (type II), with the lower conduction edge in SnO₂ and the higher valence edge in BP"}, "standard_errors": {"valence_offset_eV": 0.2, "conduction_offset_eV": 0.2, "interface_dipole_eV": 0.2}, "definitions": {"valence_offset_eV": "The film's valence edge less the substrate's.", "conduction_offset_eV": "The film's conduction edge less the substrate's.", "work_of_separation_J_per_m2": "The energy to part the interface into two relaxed slabs, with the film still strained.", "shortest_distance_across_A": "The shortest distance between an atom of the substrate and one of the film.", "interface_dipole_eV": "How far joining raises the film's levels against the substrate's, from where a common vacuum level puts them.", "standard_errors": "Rough allowances for tied endings, a field in a slab, charge in r²SCAN's bands or a semimetal's gap on the k-mesh. They aren't statistical, and leave out the method's own error."}, "search": ["the learned potential PET-MAD, with D3's dispersion, relaxed 32 placings, and has a work of separation of 1.73 J/m² for this one", "SnO₂ ends, before relaxing and in one cell of its face, in O, Sn₂O₂ at 1.3 Å, O at 2.6 Å", "BP ends, before relaxing and in one cell of its face, in BP, BP at 1.6 Å"], "other_endings": [], "bonding": "shortest distance across 1.39 Å (B–O, the film's atom first); contacts within 1.17 times their covalent radii and 0.7 Å of both atoms' shortest: B–O 4.6 per nm² at 1.39–1.45 Å, B–Sn 2.3 per nm² at 2.41 Å, P–Sn 2.3 per nm² at 2.63 Å", "structure": {"cell_A": [[3.205, 0.0, 0.0], [0.0, 13.441, 0.0], [0.0, 0.0, 56.0]], "symbols": "O Sn Sn O O O O Sn Sn O O O O Sn Sn O O O O Sn Sn O O O O Sn Sn O O O O Sn Sn O O O O Sn Sn O O O O Sn Sn O O O O Sn Sn O O O O Sn Sn O O O O Sn Sn O O O O Sn Sn O O O B P B P B P B P B P B P B P B P B P B P B P B P B P B P B P B P B P B P B P B P B P B P B P B P B P B P B P B P B P B P B P B P B P B P B P B P B P B P B P B P B P B P", "substrate_atoms": 72, "positions_from_the_learned_potential_A": [[3.2, 6.72, 7.11], [3.2, 3.36, 8.55], [1.6, 6.72, 8.28], [1.6, 2.11, 8.28], [1.6, 4.6, 8.28], [0.0, 6.72, 9.72], [3.2, 3.36, 10.54], [3.2, 13.44, 11.77], [1.6, 3.36, 11.86], [1.6, 5.4, 11.82], [1.6, 1.31, 11.82], [0.0, 3.36, 13.12], [0.0, 0.0, 13.86], [0.0, 3.36, 15.17], [1.6, 0.0, 15.17], [1.6, 2.05, 15.17], [1.6, 4.67, 15.17], [0.0, 0.0, 16.48], [0.0, 3.36, 17.22], [0.0, 0.0, 18.53], [1.6, 3.36, 18.53], [1.6, 5.41, 18.53], [1.6, 1.31, 18.53], [0.0, 3.36, 19.84], [0.0, 0.0, 20.58], [3.2, 3.36, 21.86], [1.6, 0.01, 21.92], [1.6, 2.06, 21.94], [1.6, 4.65, 21.89], [3.2, 0.02, 23.25], [0.0, 3.44, 23.96], [0.0, 0.01, 25.33], [1.6, 3.4, 25.2], [1.6, 5.47, 25.31], [1.6, 1.37, 25.23], [0.0, 3.45, 26.62], [3.2, 0.0, 7.11], [3.2, 10.08, 8.55], [1.6, 13.44, 8.28], [1.6, 8.83, 8.28], [1.6, 11.32, 8.28], [0.0, 13.44, 9.72], [3.2, 10.08, 10.54], [3.2, 6.72, 11.77], [1.6, 10.08, 11.86], [1.6, 12.12, 11.82], [1.6, 8.03, 11.82], [0.0, 10.08, 13.12], [0.0, 6.72, 13.86], [0.0, 10.08, 15.17], [1.6, 6.72, 15.17], [1.6, 8.77, 15.17], [1.6, 11.39, 15.17], [0.0, 6.72, 16.48], [0.0, 10.08, 17.22], [0.0, 6.72, 18.53], [1.6, 10.08, 18.53], [1.6, 12.13, 18.53], [1.6, 8.03, 18.53], [0.0, 10.08, 19.84], [0.0, 6.72, 20.58], [3.2, 10.08, 21.87], [1.6, 6.7, 21.84], [1.6, 8.78, 21.94], [1.6, 11.37, 21.94], [0.0, 6.62, 23.12], [0.0, 10.14, 24.02], [0.0, 6.8, 25.11], [1.6, 10.11, 25.22], [1.61, 12.14, 25.19], [1.6, 8.08, 24.92], [0.0, 7.25, 27.05], [1.6, 6.72, 48.42], [3.2, 7.65, 48.89], [3.2, 8.72, 47.16], [1.6, 5.33, 47.13], [1.6, 6.48, 45.52], [3.2, 7.6, 45.53], [3.2, 8.71, 43.92], [1.6, 5.36, 43.92], [1.6, 6.47, 42.31], [3.2, 7.6, 42.31], [3.2, 8.71, 40.71], [1.6, 5.36, 40.71], [1.6, 6.47, 39.1], [3.2, 7.6, 39.1], [3.2, 8.71, 37.49], [1.6, 5.36, 37.49], [1.6, 6.47, 35.89], [3.2, 7.6, 35.89], [3.2, 8.71, 34.28], [1.6, 5.36, 34.28], [1.6, 6.5, 32.71], [3.2, 7.62, 32.7], [3.2, 8.74, 31.1], [1.6, 5.34, 31.16], [1.6, 6.46, 29.6], [0.0, 7.57, 29.61], [0.0, 8.41, 27.85], [1.6, 5.33, 28.08], [1.6, 2.24, 48.42], [3.2, 3.17, 48.89], [3.2, 4.23, 47.16], [1.6, 0.85, 47.13], [1.6, 2.0, 45.52], [3.2, 3.12, 45.53], [3.2, 4.23, 43.92], [1.6, 0.88, 43.92], [1.6, 1.99, 42.31], [3.2, 3.12, 42.31], [3.2, 4.23, 40.71], [1.6, 0.88, 40.71], [1.6, 1.99, 39.1], [3.2, 3.12, 39.1], [3.2, 4.23, 37.49], [1.6, 0.88, 37.49], [1.6, 1.99, 35.89], [3.2, 3.12, 35.89], [3.2, 4.23, 34.28], [1.6, 0.88, 34.28], [1.6, 1.97, 32.68], [3.2, 3.09, 32.69], [3.2, 4.25, 31.13], [1.6, 0.85, 31.05], [1.6, 2.08, 29.52], [3.2, 3.17, 29.52], [3.2, 4.26, 27.84], [1.6, 0.89, 28.06], [1.6, 11.2, 48.42], [3.2, 12.13, 48.89], [3.2, 13.2, 47.16], [1.6, 9.82, 47.13], [1.6, 10.96, 45.52], [3.2, 12.08, 45.53], [3.2, 13.19, 43.92], [1.6, 9.84, 43.92], [1.6, 10.95, 42.31], [3.2, 12.08, 42.31], [3.2, 13.19, 40.71], [1.6, 9.84, 40.71], [1.6, 10.95, 39.1], [3.2, 12.08, 39.1], [3.2, 13.19, 37.49], [1.6, 9.84, 37.49], [1.6, 10.95, 35.89], [3.2, 12.08, 35.89], [3.2, 13.19, 34.28], [1.6, 9.84, 34.28], [1.6, 10.97, 32.65], [3.2, 12.08, 32.64], [3.2, 13.15, 30.97], [1.6, 9.87, 31.01], [1.6, 10.9, 29.28], [3.2, 12.04, 29.25], [3.2, 13.4, 27.79], [1.6, 9.59, 27.74]], "relaxed_positions_A": [[3.2, 6.72, 7.11], [3.2, 3.36, 8.55], [1.6, 6.72, 8.28], [1.6, 2.11, 8.28], [1.6, 4.6, 8.28], [0.0, 6.72, 9.72], [3.2, 3.36, 10.54], [3.2, 13.44, 11.77], [1.6, 3.36, 11.86], [1.6, 5.4, 11.82], [1.6, 1.31, 11.82], [0.0, 3.36, 13.12], [0.0, 0.0, 13.86], [0.0, 3.36, 15.17], [1.6, 0.0, 15.17], [1.6, 2.05, 15.17], [1.6, 4.67, 15.17], [0.0, 0.0, 16.48], [0.0, 3.36, 17.22], [0.0, 0.0, 18.53], [1.6, 3.36, 18.53], [1.6, 5.41, 18.53], [1.6, 1.31, 18.53], [0.0, 3.36, 19.84], [0.0, 0.0, 20.58], [3.2, 3.36, 21.87], [1.6, 0.01, 21.94], [1.6, 2.07, 21.92], [1.6, 4.66, 21.86], [3.2, 0.01, 23.24], [-0.0, 3.45, 23.95], [-0.0, -0.0, 25.37], [1.6, 3.39, 25.2], [1.6, 5.45, 25.27], [1.6, 1.38, 25.17], [-0.0, 3.43, 26.63], [3.2, 0.0, 7.11], [3.2, 10.08, 8.55], [1.6, 13.44, 8.28], [1.6, 8.83, 8.28], [1.6, 11.32, 8.28], [0.0, 13.44, 9.72], [3.2, 10.08, 10.54], [3.2, 6.72, 11.77], [1.6, 10.08, 11.86], [1.6, 12.12, 11.82], [1.6, 8.03, 11.82], [0.0, 10.08, 13.12], [0.0, 6.72, 13.86], [0.0, 10.08, 15.17], [1.6, 6.72, 15.17], [1.6, 8.77, 15.17], [1.6, 11.39, 15.17], [0.0, 6.72, 16.48], [0.0, 10.08, 17.22], [0.0, 6.72, 18.53], [1.6, 10.08, 18.53], [1.6, 12.13, 18.53], [1.6, 8.03, 18.53], [0.0, 10.08, 19.84], [0.0, 6.72, 20.58], [3.2, 10.09, 21.88], [1.6, 6.71, 21.85], [1.6, 8.77, 21.92], [1.6, 11.37, 21.93], [-0.0, 6.64, 23.13], [-0.0, 10.12, 24.0], [-0.0, 6.79, 25.13], [1.6, 10.11, 25.21], [1.6, 12.13, 25.13], [1.6, 8.08, 24.93], [-0.0, 7.26, 27.06], [1.61, 6.72, 48.47], [3.21, 7.66, 48.94], [3.21, 8.72, 47.21], [1.61, 5.34, 47.19], [1.6, 6.48, 45.57], [3.21, 7.6, 45.59], [3.2, 8.72, 43.98], [1.6, 5.36, 43.98], [1.6, 6.48, 42.37], [3.2, 7.6, 42.37], [3.2, 8.72, 40.76], [1.6, 5.36, 40.76], [1.6, 6.48, 39.16], [3.2, 7.6, 39.16], [3.2, 8.72, 37.55], [1.6, 5.36, 37.55], [1.6, 6.48, 35.94], [3.2, 7.6, 35.94], [3.2, 8.72, 34.34], [1.6, 5.36, 34.34], [1.6, 6.5, 32.76], [3.2, 7.62, 32.75], [3.2, 8.74, 31.14], [1.6, 5.35, 31.22], [1.6, 6.43, 29.63], [-0.0, 7.55, 29.63], [-0.0, 8.4, 27.86], [1.6, 5.27, 28.11], [1.61, 2.24, 48.47], [3.21, 3.18, 48.94], [3.21, 4.24, 47.21], [1.61, 0.86, 47.19], [1.6, 2.0, 45.57], [3.21, 3.12, 45.59], [3.2, 4.24, 43.98], [1.6, 0.88, 43.98], [1.6, 2.0, 42.37], [3.2, 3.12, 42.37], [3.2, 4.24, 40.76], [1.6, 0.88, 40.76], [1.6, 2.0, 39.16], [3.2, 3.12, 39.16], [3.2, 4.24, 37.55], [1.6, 0.88, 37.55], [1.6, 2.0, 35.94], [3.2, 3.12, 35.94], [3.2, 4.24, 34.34], [1.6, 0.88, 34.34], [1.6, 1.96, 32.73], [3.2, 3.09, 32.74], [3.2, 4.25, 31.18], [1.6, 0.85, 31.11], [1.6, 2.06, 29.59], [3.2, 3.16, 29.58], [3.2, 4.23, 27.84], [1.6, 0.91, 28.08], [1.61, 11.2, 48.47], [3.21, 12.14, 48.94], [3.21, 13.2, 47.21], [1.61, 9.82, 47.19], [1.6, 10.96, 45.57], [3.21, 12.08, 45.59], [3.2, 13.2, 43.98], [1.6, 9.84, 43.98], [1.6, 10.96, 42.37], [3.2, 12.08, 42.37], [3.2, 13.2, 40.76], [1.6, 9.84, 40.76], [1.6, 10.96, 39.16], [3.2, 12.08, 39.16], [3.2, 13.2, 37.55], [1.6, 9.84, 37.55], [1.6, 10.96, 35.94], [3.2, 12.08, 35.94], [3.2, 13.2, 34.34], [1.6, 9.84, 34.34], [1.6, 10.96, 32.69], [3.2, 12.08, 32.69], [3.2, 13.16, 31.02], [1.6, 9.86, 31.05], [1.6, 10.91, 29.31], [3.2, 12.06, 29.3], [3.2, 13.4, 27.78], [1.6, 9.59, 27.79]], "largest_force_eV_per_A": 0.068}, "notes_on_the_results": {"warnings": ["The slab of SnO₂ carries a field, by which its levels are put 0.19 eV lower at the interface than in its middle. The values are less sure for that.", "In r²SCAN's narrower gaps the two crystals' bands overlap, so charge that passes between them may make the offsets too small.", "The joined cell has rearranged, moving an atom of O in SnO₂ by 2.9 Å, and another search could end elsewhere.", "The crystals have begun to react or mix, and the values include that. These atoms have lost at least half of their shortest bonds to their own crystal, and are bonded to the other: 1 O of SnO₂ (from Sn to B)."]}, "run_times": ["structure search with the learned potential PET-MAD and D3 (156 atoms): 369 s on 16 vCPUs (AMD EPYC).", "r²SCAN+rVV10 potentials and edges of a bulk crystal in our DFT code, 2 runs (2 to 6 atoms): 6 s each on 16 vCPUs (Intel Xeon).", "HSE06 band edges of a bulk crystal in our DFT code, 2 runs (2 to 6 atoms): 5 to 7 s each on 16 vCPUs (AMD EPYC, Intel Xeon).", "r²SCAN+rVV10 relaxation of a slab in our DFT code, 3 runs (72 to 156 atoms): 54 to 281 s each on 16 vCPUs (AMD EPYC).", "r²SCAN+rVV10 single point of a slab in our DFT code, 3 runs (72 to 156 atoms): 32 to 159 s each on 16 vCPUs (AMD EPYC, Intel Xeon)."]}